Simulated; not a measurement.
{"title": "Electromigration barriers: the divacancy in Al3Li", "crystal": {"formula": "Al3Li", "structure": "L12", "space group": "Pm-3m (221)", "r²SCAN conventional cell's edges in Å, and its angles": [4.001, 4.001, 4.001, 90.0, 90.0, 90.0]}, "method": "Plane-wave PAW DFT in our DFT code, in a periodic cell of 108 sites, at the perfect crystal's lattice at 0 K, with no spin–orbit coupling or zero-point energy. The learned potential PET-MAD proposed the starting structures, and gives none of the values. Structures and vibrations are r²SCAN's, without spin, with 0.25 eV of Gaussian smearing and k-points about 0.26 Å⁻¹ apart. Energies are single points on an interpolated mesh that is three times as fine, extrapolated from 0.15 eV of smearing to none, each with a search for lower electronic and magnetic states at 0.37 Å⁻¹. PBEsol and RPBE take those structures, scaled to their own volumes of the crystal. The smooth cutoff's middle is 360 eV in r²SCAN and 360 eV in the others. Each energy is corrected to zero pressure, by r²SCAN's stress and bulk modulus. The vibrations of form 3, form 2, form 4, form 5, form 6, form 8, the saddle of hop 1 and the saddle of hop 2 were run separately, in 22 minutes on an H100, and aren't among its listed runs.", "lab_check": "This method missed its lab check. The main method differed from the measured values of 12 energies of vacancies' formation and migration by 12% on average; 5 elements' activation energies of self-diffusion by 3% on average; 5 elements' diffusion coefficients at high temperatures by a factor of 6.9 on average (all too low); 7 tracers' activation energies in compounds by 27% on average (5 too high); and 4 tracers' diffusion coefficients in compounds by a factor of 110 on average (all too low). Those are in Al, Co, Cu, Mo, MoSi2, Ni2Si, Ni3Al, NiAl, TiAl and W, and we found no firm value for Ru, Rh or Ir. Only the compounds' tracers were outside our limits. Compounds were taken as exactly stoichiometric, though a slight excess of one element can move their energies by more than these misses.", "our_tests": "In r²SCAN, in five or six crystals of high symmetry, cells of over twice the size moved 24 single defects' formation energies by 2% on average (0.13 eV at most), and 10 vacancies' barriers by 2% (0.08 eV). One of those cells' 9 searches for an interstitial missed its lowest form, by 0.2 eV. Denser k-points moved such energies by under 1% on average, and prefactors by up to threefold. A second search, on another potential, repeated 20 of 20 defects' barriers, and VASP's single points differed on 13 by under 1% on average (0.04 eV at most). A search can still miss a lower form or route. ", "about": "As this defect travels it carries 1 Al atom the other way and 1 Li atom the other way. A migration barrier is the highest saddle of the lowest route found on which the defect advances without end, over the lowest form that has the same atoms, which needn't lie on that route. How much it carries depends on its number too, so the activation energy adds its formation energy, with atoms taken from or given to the bulk. That is an effective energy at 300 °C, with the chemical potentials that the bulk's single defects set at the exact composition. Rates are from classical harmonic transition-state theory, with the forms in equilibrium with each other, and are poor for barriers under about 0.15 eV. All methods use r²SCAN's vibrations of all the free atoms, in which any mode under 1.0 THz counts as that, but for a saddle's unstable one. Diffusion is that of a walk on the listed hops. A hop with no prefactor of its own takes that of r²SCAN's limiting one, and a form with no vibrations of its own takes the entropy of r²SCAN's lowest. The walk's count of parallel paths can be threefold off. The temperatures stand for a working chip, an accelerated test and the hottest step in making its wiring, at zero pressure. The current's force isn't calculated here. Lengths are in Å, volumes in Å³, charges in e and moments in μB. Bader charges are rough, and are left out where the program found their basins unstable. In r²SCAN the divacancy rests at 0 K as 2 × Li vacancy and Li on Al's site, which is 0.00 eV lower, and its barrier counts from there.", "search": {"about": "The potential tried hops of near atoms of either element into an empty site, and of two in a chain where one alone fell back. The defect had to stay within about 5 Å across, with at most three further misplaced atoms or empty sites. It sought no saddle over 7 eV. r²SCAN screened the likely hops by single points, and refined the lowest routes by climbing-image elastic bands.", "on the potential": {"forms": 264, "elastic bands": 1141}, "in r²SCAN": {"single points": 59, "relaxations": 9, "elastic bands": 4}}, "effective formation energy of its lowest form, eV": {"r²SCAN": 1.55, "PBEsol": 1.6, "RPBE": 1.39, "spread": "0.21 eV, or 14% of their mean size"}, "binding energy of form 1 against its parts far apart (2 × Li vacancy and Li on Al's site), in eV, positive if bound": {"r²SCAN": -0.02, "PBEsol": -0.02, "RPBE": -0.02}, "supercell": [[12.0029, 0.0, 0.0], [0.0, 12.0029, 0.0], [0.0, 0.0, 12.0029]], "perfect crystal, in r²SCAN": {"Li": {"mean Bader charge": 0.85, "mean Bader volume": 3.3}, "Al": {"mean Bader charge": -0.28, "mean Bader volume": 20.2}}, "forms, with energies over each method's lowest": [{"form": 1, "energy, eV": {"r²SCAN": 0.0, "PBEsol": 0.0, "RPBE": 0.0}, "in r²SCAN": {"parts": [{"part": "Li vacancy", "neighbours": {"Al": "2 at 2.75, 10 at 2.77 to 2.80"}, "neighbours in the perfect cell": {"Al": "12 at 2.83"}, "neighbours' mean Bader charges": {"Al": -0.21}}, {"part": "Li vacancy", "neighbours": {"Al": "2 at 2.76, 10 at 2.77 to 2.80"}, "neighbours in the perfect cell": {"Al": "12 at 2.83"}, "neighbours' mean Bader charges": {"Al": -0.21}}, {"part": "Li on Al's site", "neighbours": {"Li": "2 at 2.80, 2 at 2.82", "Al": "8 at 2.85 to 2.88"}, "Bader charge": 0.84, "Bader volume": 3.6}], "the parts' distances from each other, from an antisite's lattice site": [4.0, 4.9, 4.9], "structure": {"elements, in order": "Li26Al80", "positions": [[0.0069, 0.0138, 0.018], [0.0015, 0.0104, 7.9755], [1.9824, 2.0003, 0.0203], [0.0073, 3.987, 0.018], [0.0017, 3.9907, 7.9754], [0.0095, 8.0019, 0.015], [0.005, 8.0017, 3.998], [0.0066, 8.0019, 7.9895], [3.9802, 0.0133, 0.0135], [3.9862, 0.0063, 4.0098], [3.9882, 0.0034, 7.9828], [3.9799, 3.9875, 0.0136], [3.9863, 3.9943, 4.0097], [3.9884, 3.9977, 7.9829], [3.987, 8.0019, 0.004], [3.978, 8.002, 3.9985], [3.9897, 8.0019, 8.0022], [8.0152, 0.0122, 0.0113], [8.0169, 0.0136, 3.9982], [8.0139, 0.0096, 7.9939], [8.0152, 3.9889, 0.0114], [8.0167, 3.9875, 3.998], [8.0136, 3.9914, 7.9942], [8.005, 8.002, 0.0037], [8.0182, 8.0023, 3.995], [8.0065, 8.0018, 8.0033], [1.9603, 0.0031, 2.0731], [-0.0043, 2.0004, 2.0991], [1.9593, 2.0003, 4.0206], [1.9635, -0.0008, 5.9612], [-0.0049, 2.0006, 5.9365], [1.991, 2.0002, 7.9661], [1.996, 0.0046, 9.974], [0.0019, 2.0002, 9.9725], [1.994, 5.9766, 0.0082], [1.9608, 3.9973, 2.0731], [-0.0014, 5.9762, 2.031], [1.9713, 5.9687, 3.9974], [1.9637, 4.0014, 5.9613], [0.0015, 5.971, 5.9711], [1.9937, 5.986, 7.999], [1.996, 3.9962, 9.9733], [-0.0008, 5.999, 10.0006], [1.9942, 10.027, 0.008], [1.9925, 8.0018, 2.0095], [-0.0012, 10.0277, 2.0306], [1.9711, 10.0349, 3.998], [1.991, 8.0018, 5.9937], [0.0013, 10.0324, 5.9717], [1.9936, 10.0179, 7.9991], [1.997, 8.0019, 10.0006], [-0.0012, 10.0049, 10.0005], [5.9838, 2.0006, 0.0043], [6.0013, 0.0025, 2.0053], [3.9903, 2.0004, 2.0385], [5.9919, 2.0005, 3.9961], [5.9995, 0.0048, 5.9984], [3.9991, 2.0005, 5.9937], [5.9916, 2.0005, 8.0026], [6.001, 0.0031, 10.0019], [3.9943, 2.0005, 9.9747], [5.998, 5.9962, 0.0064], [6.0011, 3.9986, 2.0049], [3.9934, 5.9949, 2.0087], [5.9974, 5.9965, 3.9971], [5.9992, 3.996, 5.9979], [3.99, 5.9945, 5.9957], [5.9967, 5.9949, 8.0], [6.0007, 3.9979, 10.0023], [3.9943, 5.9974, 10.0023], [5.9981, 10.0076, 0.0064], [5.9961, 8.002, 1.9981], [3.9932, 10.0089, 2.0089], [5.9974, 10.0075, 3.9973], [5.9936, 8.0019, 5.9985], [3.9901, 10.0092, 5.9961], [5.9971, 10.0088, 8.0], [5.9964, 8.0018, 10.0087], [3.9944, 10.0063, 10.0021], [10.0334, 2.0006, 0.0121], [10.0415, 0.0052, 2.04], [8.0133, 2.0006, 2.0103], [10.0565, 2.0009, 3.9994], [10.0436, 0.0084, 5.9637], [8.0129, 2.0006, 5.9929], [10.0223, 2.0005, 7.9952], [10.0075, 0.003, 10.0007], [8.0095, 2.0006, 10.0006], [10.0121, 5.9934, 0.0082], [10.0414, 3.9963, 2.0398], [8.0096, 5.9916, 2.0005], [10.0366, 5.9696, 3.9979], [10.0434, 3.9928, 5.9639], [8.0107, 5.9894, 5.9955], [10.0136, 5.9917, 7.9971], [10.0077, 3.998, 10.0006], [8.0083, 5.9945, 10.0087], [10.0118, 10.0105, 0.0083], [10.0157, 8.002, 2.0022], [8.0099, 10.0124, 2.0008], [10.0375, 10.0344, 3.9982], [10.018, 8.0018, 5.9931], [8.011, 10.0145, 5.9953], [10.0133, 10.0121, 7.9971], [10.0098, 8.0019, 10.0084], [8.0083, 10.0091, 10.0084]]}}}, {"form": 2, "energy, eV": {"r²SCAN": 0.0, "PBEsol": 0.0, "RPBE": 0.0}, "in r²SCAN": {"parts": ["Li vacancy", "Li vacancy", "Li on Al's site"], "the parts' distances from each other, from an antisite's lattice site": [5.66, 4.9, 4.9], "its vibrations' entropy over form 1's, with thermal expansion, in k": 0.0, "its share of these defects at 300 °C": 0.13}}, {"form": 3, "energy, eV": {"r²SCAN": 0.0, "PBEsol": 0.04, "RPBE": 0.04}, "in r²SCAN": {"parts": ["Li vacancy", "Al vacancy"], "the parts' distances from each other": [4.9], "its vibrations' entropy over form 1's, with thermal expansion, in k": -0.3, "its share of these defects at 300 °C": 0.19}}, {"form": 4, "energy, eV": {"r²SCAN": 0.03, "PBEsol": 0.03, "RPBE": 0.03}, "in r²SCAN": {"parts": ["Li vacancy", "Li vacancy", "Li on Al's site"], "the parts' distances from each other, from an antisite's lattice site": [4.0, 2.83, 4.9], "its vibrations' entropy over form 1's, with thermal expansion, in k": 0.0, "its share of these defects at 300 °C": 0.13}}, {"form": 5, "energy, eV": {"r²SCAN": 0.04, "PBEsol": 0.04, "RPBE": 0.04}, "in r²SCAN": {"parts": ["Li vacancy", "Li vacancy", "Li on Al's site"], "the parts' distances from each other, from an antisite's lattice site": [5.66, 4.9, 2.83], "its vibrations' entropy over form 1's, with thermal expansion, in k": 0.0, "its share of these defects at 300 °C": 0.23}}, {"form": 6, "energy, eV": {"r²SCAN": 0.06, "PBEsol": 0.08, "RPBE": 0.09}, "in r²SCAN": {"parts": ["Li vacancy", "Al vacancy"], "the parts' distances from each other": [2.83], "its vibrations' entropy over form 1's, with thermal expansion, in k": -0.5, "its share of these defects at 300 °C": 0.02}}, {"form": 7, "energy, eV": {"r²SCAN": 0.08, "PBEsol": 0.07, "RPBE": 0.08}, "in r²SCAN": {"parts": ["Li vacancy", "Li vacancy", "Li on Al's site"], "the parts' distances from each other, from an antisite's lattice site": [5.66, 2.83, 2.83]}}, {"form": 8, "energy, eV": {"r²SCAN": 0.08, "PBEsol": 0.07, "RPBE": 0.08}, "in r²SCAN": {"parts": ["Li vacancy", "Li vacancy", "Li on Al's site"], "the parts' distances from each other, from an antisite's lattice site": [4.0, 2.83, 2.83], "its vibrations' entropy over form 1's, with thermal expansion, in k": 0.0, "its share of these defects at 300 °C": 0.03}}, {"form": 9, "energy, eV": {"r²SCAN": 0.39, "PBEsol": 0.41, "RPBE": 0.4}, "in r²SCAN": {"parts": ["Al vacancy", "Al vacancy", "Al on Li's site"], "the parts' distances from each other, from an antisite's lattice site": [2.83, 2.83, 2.83]}}], "hops, with energies likewise": [{"hop": 1, "from form": 6, "to form": 7, "moves": ["Li goes 2.76 Å along about ⟨110⟩, from Li's site to Al's site"], "saddle, eV": {"r²SCAN": 0.5, "PBEsol": 0.49, "RPBE": 0.47}, "r²SCAN Vineyard prefactor from form 1, THz": 4.2}, {"hop": 2, "from form": 6, "to form": 8, "moves": ["Li goes 2.69 Å along about ⟨1-10⟩, from Li's site to Al's site"], "saddle, eV": {"r²SCAN": 0.52, "PBEsol": 0.52, "RPBE": 0.5}, "r²SCAN Vineyard prefactor from form 1, THz": 4.1}, {"hop": 3, "from form": 6, "to form": 6, "moves": ["Al goes 2.78 Å along about ⟨01-1⟩, from Al's site to Al's site"], "saddle, eV": {"r²SCAN": 0.55, "PBEsol": 0.45, "RPBE": 0.47}, "r²SCAN Vineyard prefactor from form 1, THz": 13.0}, {"hop": 4, "from form": 6, "to form": 9, "moves": ["Al goes 2.68 Å along about ⟨101⟩, from Al's site to Li's site"], "saddle, eV": {"r²SCAN": 0.67, "PBEsol": 0.56, "RPBE": 0.57}, "note": "To within 0.15 Å, its saddle is also that of this hop in another orientation, and they share its rate in the diffusion."}], "directions": {"in any direction": {"the hops in one period of r²SCAN's route, each in some orientation and sense": [3, 3, 2, 2], "limiting hop": {"r²SCAN": 3, "PBEsol": 1, "RPBE": 1}, "migration barrier, eV": {"r²SCAN": 0.55, "PBEsol": 0.49, "RPBE": 0.47, "spread": "0.08 eV, or 16% of their mean size"}, "form 1 isn't on this route, whose barrier from its own lowest form is, in eV": {"r²SCAN": 0.49, "PBEsol": 0.45, "RPBE": 0.42}, "each method's limiting saddle over the plain divacancy, eV": {"r²SCAN": 0.55, "PBEsol": 0.45, "RPBE": 0.44}, "activation energy, with its formation, eV": {"r²SCAN": 2.1, "PBEsol": 2.09, "RPBE": 1.87, "spread": "0.23 eV, or 12% of their mean size"}, "r²SCAN migration volume": 0.0, "rates": {"r²SCAN unstable mode, i THz": 2.4, "r²SCAN Vineyard prefactor from form 1, in the fixed cell, THz": 13.0, "prefactor with thermal expansion, as used, THz": 13.0, "prefactor in a method with another limiting hop or lowest form, from r²SCAN's vibrations of those, with thermal expansion, as used, THz": {"PBEsol": 11.0, "RPBE": 11.0}, "log10 of the passages over one such saddle each way, per second, over the number of defects in the lowest form": {"100 °C": {"r²SCAN": 5.6, "PBEsol": 6.4, "RPBE": 6.6, "spread": 1.0}, "300 °C": {"r²SCAN": 8.2, "PBEsol": 8.7, "RPBE": 8.9, "spread": 0.7}, "400 °C": {"r²SCAN": 9.0, "PBEsol": 9.4, "RPBE": 9.5, "spread": 0.5}}}, "log10 of the defect's own diffusion coefficient at 300 °C, in cm²/s": {"r²SCAN": -8.1, "PBEsol": -7.6, "RPBE": -7.5}, "limiting saddle, in r²SCAN": {"moving atoms": [{"element": "Al", "off the straight line": 0.45, "neighbours": {"Al": "1 at 2.59, 2 at 2.81, 1 at 2.83, 2 at 3.34", "Li": "1 at 2.65"}, "Bader charge": -0.11, "Bader volume": 23.9}], "structure": {"elements, in order": "Li26Al80", "positions": [[0.0395, 0.0161, 3.96], [0.0224, 0.0085, 8.0248], [0.0397, 3.9598, 0.0164], [-0.0068, 4.0215, 4.0214], [0.0096, 3.983, 8.0227], [0.0225, 8.0248, 0.0087], [0.0096, 8.0227, 3.9829], [0.0259, 8.0153, 8.0153], [4.0955, -0.0322, -0.0329], [3.9542, -0.0016, 3.9617], [3.9902, -0.0012, 8.0087], [3.9541, 3.9616, -0.0017], [3.9843, 3.9903, 3.9903], [3.9935, 3.9952, 8.0016], [3.9903, 8.0086, -0.0011], [3.9935, 8.0017, 3.9952], [3.9848, 8.002, 8.0021], [8.0093, 0.0061, 0.0061], [8.0005, 0.0122, 3.9916], [8.0221, 0.0094, 8.0098], [8.0005, 3.9915, 0.0121], [7.985, 4.0001, 4.0002], [8.0084, 3.995, 8.0101], [8.0219, 8.0098, 0.0094], [8.0083, 8.0101, 3.995], [8.0114, 8.0066, 8.0067], [1.6885, 0.751, 0.7511], [-0.1059, 2.0739, 2.0739], [1.9909, 2.0197, 3.9897], [1.9987, 0.0012, 5.9794], [-0.0023, 2.0012, 6.0043], [1.9967, 1.9893, 8.0126], [2.007, 0.0178, 10.0568], [0.0528, 1.9424, 10.1014], [1.9988, 5.9793, 0.0012], [1.9909, 3.9897, 2.0199], [-0.0024, 6.0042, 2.0012], [1.9981, 5.998, 3.9951], [1.9981, 3.995, 5.998], [0.0116, 6.0039, 6.004], [1.9999, 5.9802, 8.0178], [1.9994, 3.9924, 9.9985], [0.0049, 5.9994, 10.0107], [2.0071, 10.0568, 0.0179], [1.9968, 8.0125, 1.9894], [0.0528, 10.1015, 1.9424], [1.9994, 9.9986, 3.9924], [1.9999, 8.0178, 5.9802], [0.0049, 10.0106, 5.9995], [2.0034, 10.016, 8.0108], [2.0034, 8.0108, 10.0161], [0.0143, 10.0339, 10.0339], [5.993, 1.9979, -0.0036], [5.9929, -0.0035, 1.9979], [3.9449, 1.9564, 1.9564], [5.9634, 1.9993, 3.9839], [5.9894, 0.004, 5.9947], [3.9961, 1.9984, 6.0016], [5.9854, 1.9999, 8.0096], [6.0215, -0.0063, 9.9916], [4.0021, 1.9932, 9.9967], [5.9894, 5.9946, 0.004], [5.9634, 3.9839, 1.9992], [3.9961, 6.0016, 1.9985], [5.9887, 5.9964, 3.9942], [5.9887, 3.9941, 5.9964], [3.9869, 5.9964, 5.9964], [5.9945, 5.9971, 8.0036], [5.9971, 4.0001, 10.0035], [4.0018, 5.9982, 10.0035], [6.0214, 9.9916, -0.0062], [5.9853, 8.0096, 2.0], [4.002, 9.9968, 1.9932], [5.9971, 10.0035, 4.0001], [5.9945, 8.0036, 5.9972], [4.0018, 10.0034, 5.9982], [6.0042, 10.0048, 8.0], [6.0042, 8.0, 10.0048], [4.0118, 9.9922, 9.9922], [10.0287, 1.9747, 0.0083], [10.0286, 0.0082, 1.9749], [7.9888, 2.0066, 2.0066], [9.9845, 2.0094, 4.0224], [10.0201, 0.0062, 6.0032], [7.9963, 1.999, 6.0132], [10.0381, 1.9985, 8.0308], [10.0419, 0.0037, 10.041], [8.0125, 1.9957, 10.0118], [10.0201, 6.0031, 0.0062], [9.9844, 4.0223, 2.0094], [7.9962, 6.0132, 1.9991], [10.0064, 6.0088, 4.0011], [10.0064, 4.001, 6.0089], [8.0044, 6.0027, 6.0028], [10.018, 6.0014, 8.0108], [10.0269, 3.9895, 10.0218], [8.0124, 5.9947, 10.0193], [10.042, 10.041, 0.0038], [10.0381, 8.0307, 1.9986], [8.0125, 10.0118, 1.9957], [10.0269, 10.0217, 3.9896], [10.018, 8.0107, 6.0014], [8.0125, 10.0192, 5.9947], [10.0252, 10.0147, 8.0104], [10.0252, 8.0104, 10.0148], [8.0227, 10.008, 10.0081]]}}}}, "for reference, copper's vacancy, calculated alike": {"migration barrier, eV": {"r²SCAN": 0.81, "PBEsol": 0.82, "RPBE": 0.69}, "activation energy, with its formation, eV": {"r²SCAN": 1.96, "PBEsol": 2.07, "RPBE": 1.68}}, "run_times": ["r²SCAN relaxation of the crystal, and its stresses in each functional, in our DFT code (4 atoms): 23 s on 16 vCPUs (AMD EPYC).", "r²SCAN relaxation in our DFT code (108 atoms): 10 s on 16 vCPUs (AMD EPYC).", "r²SCAN single point, with a search for lower electronic states, in our DFT code, 14 runs (106 to 108 atoms): 12 to 28 s each on one H200.", "PBEsol single point, with a search for lower electronic states, in our DFT code, 14 runs (106 to 108 atoms): 9 to 12 s each on one H200.", "RPBE single point, with a search for lower electronic states, in our DFT code, 14 runs (106 to 108 atoms): 9 to 14 s each on one H200.", "r²SCAN vibrations in our DFT code, 3 runs (106 to 108 atoms): 8 to 129 s each on one H200.", "search for forms and paths on a learned potential (106 atoms): 4,239 s on 16 vCPUs (AMD EPYC).", "r²SCAN single points on proposed structures in our DFT code, 10 runs (106 atoms): 8 to 12 s each on one H200.", "r²SCAN relaxation in our DFT code, 9 runs (106 atoms): 6 to 10 s each on one H200.", "r²SCAN climbing-image elastic band in our DFT code, 4 runs (106 atoms): 11 to 17 s each on one H200.", "r²SCAN vibrations, for some of the atoms, in our DFT code, 4 runs (106 atoms): 895 to 2,756 s each on 16 vCPUs (Intel Xeon).", "r²SCAN vibrations, for some of the atoms, in our DFT code (106 atoms): 37 s on one H100."]}